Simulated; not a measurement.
{"formula": "Na2Cu2Zr3S8", "space_group": "C2/m", "property": "Bader charges", "method": {"name": "r²SCAN, with Bader's analysis of the density", "program": "our DFT code", "known_error": "In our tests on over 100 crystals, our DFT code's and VASP's mean charges of an element differed by 0.01 e in the median, and by about 0.3 e at most, in perchlorates, where our DFT code's match a calculation with all the electrons."}, "notes": ["Sites are numbered by element in the order of the structure's list, and are given only where an element's atoms differ by 0.05 e or more.", "A Bader charge is not an oxidation state: in a salt it's usually smaller, and in an alloy it also counts how the atoms share the space.", "Our own script averages the atoms' charges, and gives any maximum of the density on a bond between two like atoms of a non-metal or metalloid to those atoms.", "The remaining notes are on the crystal's structure and ground state.", "r²SCAN puts Cu's and Ag's filled d levels too high, so such a compound's gap is typically 0.6 to 1.1 eV too narrow, and can close."], "structure": {"cell": {"a": 13.139, "b": 3.698, "c": 13.569, "beta": 110.53}, "sites": [["Na", "4i", 0.1603, 0, 0.789], ["Cu", "4i", 0.4464, 0, 0.8046], ["Zr", "2a", 0, 0, 0], ["Zr", "4i", 0.1584, 0, 0.3795], ["S", "4i", 0.1573, 0, 0.1863], ["S", "4i", 0.1942, 0, 0.5786], ["S", "4i", 0.3951, 0, 0.0564], ["S", "4i", 0.4841, 0, 0.6533]], "relaxed_in": "r²SCAN", "starting_structure": "a guess, made by putting other elements into another crystal's structure, and relaxing or resizing it with learned potentials"}, "values": {"mean_charges_e": {"Na": 0.89, "Cu": 0.41, "Zr": 2.17, "S": -1.14}, "charges_of_unlike_sites_e": {"S1": -1.15, "S2": -1.17, "S3": -1.14, "S4": -1.1}, "mean_basin_volumes_Å3": {"Na": 9.8, "Cu": 12.4, "Zr": 12.4, "S": 28.4}}, "ground_state": {"method": "r²SCAN", "program": "our DFT code", "energy_above_hull_meV_per_atom": 0, "magnetic_order": "none"}, "run_times": {"this_property": ["Our DFT code, r²SCAN single point with Bader charges (15 atoms, 144 k-points): 18 s on 16 vCPUs (Intel Xeon)."]}}